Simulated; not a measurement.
{"subject": "Segregation of Na to the Σ9 (114)[1-10] symmetric tilt boundary of Mo (bcc)", "series": ["Guests at the Σ9 (114)[1-10] symmetric tilt boundary of Mo (bcc), in which the guest changes", "Na at the grain boundaries of Mo (bcc), in which the boundary changes", "Na at the Σ9 (114)[1-10] symmetric tilt boundary of bcc metals, in which the host changes"], "method": "Plane-wave PAW r²SCAN, at a cutoff of 450 eV, with no spin–orbit coupling, zero-point energy or entropy. The periodic cell has 144 sites and one guest for every 0.84 nm² of the boundary, 8.9 Å from its images. Its size is fixed, and its second boundary, whose atoms are held, is 13.6 Å away. The learned potential PET-MAD proposed forms at the boundary from 25 starts. r²SCAN relaxed 7 of those forms, mostly the likeliest to be lowest. The perfect crystal, in a cell of 128 sites, was searched likewise. The starts had the guest both on sites and in holes, and an atom that it replaces goes to the perfect crystal. A guest beside a vacancy wasn't tried, and a large one may lie lower there. Relaxations ran to 0.015 eV/Å, looser than the program's default, on 5 k-points with a Gaussian smearing of 0.25 eV. Each energy is a single point on 24 k-points, at a smearing of 0.15 eV, with a search for lower electronic states, extrapolated to no smearing. In those the program solves a few k-points and interpolates to the rest, which isn't its default, and the search's trials take a coarser mesh. The other cells' meshes are about as dense. The other methods are such single points on r²SCAN's lowest structures, scaled to their own volume of Mo: PBEsol (300 eV, lengths × 0.9932) and RPBE (300 eV, lengths × 1.008). Neighbours are an element's atoms up to 1.25 times as far as its nearest. A segregation energy is a form's energy less that of the guest's lowest form in the perfect crystal, so a negative one means that the boundary binds it. Whether the guest would dissolve or precipitate isn't tested.", "known_errors": "In our tests on 14 cases in metals, twice the area moved the lowest segregation energy by 0.04 eV on average (6% of the mean size, and at most 0.20 eV), and the change in the work of separation by 0.05 eV on average (5% of the mean size, and at most 0.39 eV). Harder searches on other potentials found a form over 0.05 eV lower, in the bulk or at the boundary, in none of 40 random cases, and on the faces in 1 of 40.", "lab_check": "This sort missed its lab check, of segregation energies in metals. Differences between guests' enthalpies in one metal were off by 0.43 eV, or 139% of their measured size. The median of three of our higher-energy boundaries stood for a polycrystal. Ours is the lowest site's energy at 0 K, while a measurement is made hot, and averages over many sites.", "clean_boundary": {"method": "r²SCAN", "crystal": "bcc", "sigma": 9, "disorientation_deg": 38.94, "energy_J_m2": 2.092, "excess_volume_A": 0.28, "work_of_separation_J_m2": 4.62, "roomiest_hole_radius_A": 2.16, "roomiest_hole_radius_in_the_bulk_A": 1.76, "repeat_in_coincidence_cells": 1, "found_by": "A search of 4,079 trials on interatomic potentials, ranked by the learned PET-MAD, varied the grains' slide, the boundary's number of atoms and its repeat, at the crystal's composition. r²SCAN relaxed the lowest candidates, and this is the lowest of those that ended soundly, or the simplest that ties with it."}, "in_the_perfect_crystal": [{"form": "in place of Mo", "r²SCAN": {"site_without_the_guest": {"neighbours": "14 Mo at a mean 2.91 Å", "Voronoi_volume_A3": 15.6}, "guest_to_neighbours_A": {"Mo": [2.78, 2.78, 2.78, 2.78, 2.78, 2.78, 2.78, 2.78, 3.14, 3.14, 3.14, 3.14, 3.14, 3.14]}, "guest_Voronoi_volume_A3": 16.3, "largest_move_of_the_host_A": 0.06, "guest_Bader_charge_e": 0.71}}], "at_the_boundary": [{"form": "in place of Mo, 0.3 Å from the plane (the roomiest site)", "such_places_per_nm2": 4.75, "r²SCAN": {"site_without_the_guest": {"neighbours": "12 Mo at a mean 3.05 Å", "Voronoi_volume_A3": 19.3}, "guest_to_neighbours_A": {"Mo": [2.79, 2.98, 3.04, 3.09, 3.09, 3.1, 3.1, 3.1, 3.1, 3.15, 3.2, 3.33, 3.33, 3.38, 3.38]}, "guest_Voronoi_volume_A3": 20.3, "largest_move_of_the_host_A": 0.15, "guest_Bader_charge_e": 0.75, "segregation_energy_eV": -1.75}}, {"form": "in place of Mo, 2.1 Å from the plane", "such_places_per_nm2": 4.75, "r²SCAN": {"site_without_the_guest": {"neighbours": "13 Mo at a mean 2.90 Å", "Voronoi_volume_A3": 16.2}, "guest_off_that_site_A": 0.38, "guest_to_neighbours_A": {"Mo": [2.6, 2.7, 2.91, 2.99, 2.99, 3.09, 3.11, 3.11, 3.13, 3.13]}, "guest_Voronoi_volume_A3": 19.4, "largest_move_of_the_host_A": 0.63, "guest_Bader_charge_e": 0.73, "segregation_energy_eV": -0.73}}, {"form": "in place of Mo, 1.9 Å from the plane", "such_places_per_nm2": 4.75, "r²SCAN": {"site_without_the_guest": {"neighbours": "9 Mo at a mean 2.82 Å", "Voronoi_volume_A3": 16.7}, "guest_off_that_site_A": 0.39, "guest_to_neighbours_A": {"Mo": [2.56, 2.69, 2.87, 2.96, 2.96, 3.07, 3.1, 3.1, 3.15, 3.15]}, "guest_Voronoi_volume_A3": 19.0, "largest_move_of_the_host_A": 0.35, "guest_Bader_charge_e": 0.72, "segregation_energy_eV": -0.69}}, {"form": "on a site of Mo, whose atom it has pushed into a hole, 0.3 Å from the plane", "such_places_per_nm2": 4.75, "r²SCAN": {"site_without_the_guest": {"neighbours": "12 Mo at a mean 3.05 Å", "Voronoi_volume_A3": 19.3}, "guest_to_neighbours_A": {"Mo": [2.86, 3.07, 3.12, 3.12, 3.13, 3.14, 3.14, 3.15, 3.15, 3.22, 3.25, 3.27, 3.27, 3.38, 3.38, 3.39, 3.4]}, "guest_Voronoi_volume_A3": 20.7, "largest_move_of_the_host_but_for_the_pushed_atom_A": 1.21, "guest_Bader_charge_e": 0.76, "segregation_energy_eV": -0.33}}, {"form": "in place of Mo, 2.6 Å from the plane", "such_places_per_nm2": 4.75, "r²SCAN": {"site_without_the_guest": {"neighbours": "14 Mo at a mean 2.93 Å", "Voronoi_volume_A3": 16.1}, "guest_to_neighbours_A": {"Mo": [2.72, 2.73, 2.74, 2.83, 2.83, 2.88, 2.89, 2.9, 3.03, 3.03, 3.21, 3.21, 3.21, 3.27]}, "guest_Voronoi_volume_A3": 17.0, "largest_move_of_the_host_A": 0.11, "guest_Bader_charge_e": 0.71, "segregation_energy_eV": -0.07}}, {"form": "in place of Mo, 2.9 Å from the plane", "such_places_per_nm2": 4.75, "r²SCAN": {"site_without_the_guest": {"neighbours": "14 Mo at a mean 2.91 Å", "Voronoi_volume_A3": 15.7}, "guest_to_neighbours_A": {"Mo": [2.72, 2.72, 2.73, 2.83, 2.83, 2.89, 2.89, 2.89, 3.05, 3.05, 3.2, 3.21, 3.21, 3.3]}, "guest_Voronoi_volume_A3": 17.0, "largest_move_of_the_host_A": 0.5, "guest_Bader_charge_e": 0.71, "segregation_energy_eV": -0.04}}, {"form": "in place of Mo, on the plane (the tightest site)", "such_places_per_nm2": 4.75, "r²SCAN": {"site_without_the_guest": {"neighbours": "11 Mo at a mean 2.78 Å", "Voronoi_volume_A3": 15.1}, "guest_to_neighbours_A": {"Mo": [2.61, 2.64, 2.7, 2.7, 2.72, 2.72, 2.79, 2.93, 2.94, 3.08, 3.08]}, "guest_Voronoi_volume_A3": 15.9, "largest_move_of_the_host_A": 0.17, "guest_Bader_charge_e": 0.68, "segregation_energy_eV": 0.16}}], "lowest_form": {"segregation_energy_eV": {"r²SCAN": -1.75, "PBEsol": -1.59, "RPBE": -1.66}, "agreement": "The methods agree on the sign. In r²SCAN, PBEsol and RPBE the boundary binds the guest. They span 0.16 eV, or 9% of the largest."}, "cohesion": {"method": "The cell is parted at the weakest cut that was found for the clean boundary (others may be as weak) by 13 Å of vacuum, with a dipole correction, and relaxed. The change in the work of separation is the guest's energy on the faces less that in its lowest form at the boundary (Rice and Wang's measure), so a positive one strengthens it and a negative one embrittles it. This is ideal brittle parting, with no plasticity, and it matters only as far as the guest gathers there. r²SCAN relaxed 4 of the potential's forms on the faces.", "lab_check": "This sort passed its lab check, of the sign of a guest's effect on cohesion in metals. Most of those measurements are loose, and the size of the change is unchecked.", "with_the_guest_in_its_lowest_form_on_or_just_under_either_face": {"form": "added, 1.8 Å beyond the outermost plane of a face", "r²SCAN": {"guest_to_neighbours_A": {"Mo": [3.3, 3.32, 3.32, 3.38, 3.38, 3.41, 3.91]}, "largest_move_of_the_host_A": 0.03, "guest_Bader_charge_e": 0.75, "change_in_work_function_eV": -0.57, "segregation_energy_eV": -4.23}, "change_in_work_of_separation_eV_per_guest": {"r²SCAN": -2.48, "PBEsol": -2.67, "RPBE": -2.38}, "at_this_coverage": {"r²SCAN": {"J_m2": -0.47, "percent_of_the_clean_work": -10.2}}, "agreement": "The methods agree on the sign. In r²SCAN, PBEsol and RPBE it lowers the work of separation of the boundary. They span 0.29 eV, or 11% of the largest."}, "with_the_guest_left_where_that_cut_finds_it": {"form": "in place of Mo, 0.4 Å beyond the outermost plane of a face", "r²SCAN": {"site_without_the_guest": {"neighbours": "8 Mo at a mean 2.81 Å"}, "guest_off_that_site_A": 1.04, "guest_to_neighbours_A": {"Mo": [3.07, 3.22, 3.3, 3.3, 3.33, 3.33, 3.41, 3.42, 3.43]}, "largest_move_of_the_host_A": 0.57, "guest_Bader_charge_e": 0.77, "change_in_work_function_eV": -0.24, "segregation_energy_eV": -3.55}, "change_in_work_of_separation_eV_per_guest": {"r²SCAN": -1.8, "PBEsol": -1.95, "RPBE": -1.75}, "at_this_coverage": {"r²SCAN": {"J_m2": -0.34, "percent_of_the_clean_work": -7.4}}, "agreement": "The methods agree on the sign. In r²SCAN, PBEsol and RPBE it lowers the work of this parting, which isn't the easiest. They span 0.20 eV, or 10% of the largest."}}, "structure": {"about": "The lowest form at the boundary, relaxed in r²SCAN, in Å, from the guest outwards. The boundary is normal to z.", "cell": [[8.912, 0.0, 0.0], [0.0, 9.452, 0.0], [0.0, 0.0, 27.294]], "atoms": "Na 0.00 0.00 0.00; Mo 0.00 -2.79 0.00; Mo 0.00 2.63 1.41; Mo 0.00 2.72 -1.36; Mo -2.25 2.12 0.01; Mo 2.26 2.12 0.01; Mo 2.27 0.46 2.06; Mo -2.27 0.46 2.06; Mo -2.27 0.53 -2.05; Mo 2.27 0.53 -2.05; Mo 0.00 -1.53 -2.75; Mo 0.00 -1.60 2.77; Mo -2.24 -2.06 -1.36; Mo 2.24 -2.06 -1.36; Mo 2.23 -2.13 1.38; Mo -2.23 -2.13 1.38; Mo 0.00 1.09 -3.44; Mo 0.00 1.00 3.49; Mo 4.45 -0.04 0.13; Mo 0.00 -4.22 -2.05; Mo 2.23 3.12 2.80; Mo -2.23 3.12 2.80; Mo 0.00 -4.30 2.04; Mo -2.23 3.21 -2.75; Mo 2.23 3.21 -2.75; Mo 2.23 -0.97 -4.24; Mo -2.23 -0.97 -4.24; Mo 2.23 -1.06 4.28; Mo -2.23 -1.06 4.28; Mo -4.45 -2.67 0.00; Mo 2.23 4.71 0.22; Mo -2.23 4.70 0.22; Mo 4.45 2.63 1.38; Mo -4.45 2.72 -1.35; Mo -4.46 -1.53 -2.75; Mo 4.45 -1.62 2.78; Mo -2.23 -3.64 -3.47; Mo 2.23 -3.64 -3.47; Mo 2.23 -3.73 3.48; Mo -2.23 -3.73 3.48; Mo 0.00 3.66 4.29; Mo 0.00 3.75 -4.25; Mo 2.22 1.63 -4.96; Mo -2.22 1.63 -4.96; Mo 2.22 1.54 4.99; Mo -2.22 1.54 4.99; Mo 4.45 0.99 3.46; Mo -4.46 1.09 -3.44; Mo 0.00 -0.47 -5.72; Mo 0.00 -0.57 5.74; Mo 0.00 -3.09 -4.96; Mo 0.00 -3.18 4.97; Mo -4.46 -4.20 -2.04; Mo 4.45 -4.28 2.03; Mo 0.00 2.14 -6.42; Mo 0.00 2.05 6.45; Mo 4.45 3.66 4.28; Mo 4.46 3.75 -4.25; Mo 4.46 -0.47 -5.71; Mo 2.23 -2.58 -6.42; Mo -2.23 -2.58 -6.42; Mo 4.46 -0.57 5.74; Mo 2.23 -2.67 6.45; Mo -2.23 -2.67 6.45; Mo 4.45 -3.10 -4.97; Mo 4.45 -3.19 4.98; Mo 2.22 4.16 5.75; Mo -2.23 4.16 5.75; Mo -2.23 4.26 -5.72; Mo 2.22 4.26 -5.72; Mo -2.23 0.06 -7.21; Mo 2.23 0.06 -7.21; Mo 2.23 -0.03 7.25; Mo -2.23 -0.03 7.25; Mo 4.46 2.14 -6.41; Mo 4.45 2.05 6.45; Mo 0.00 -2.05 -7.92; Mo 0.00 -2.15 7.95; Mo 0.00 -4.66 -7.21; Mo 0.00 4.69 7.25; Mo 2.23 2.58 7.96; Mo -2.23 2.68 -7.93; Mo 2.23 2.68 -7.93; Mo -2.23 2.58 7.96; Mo 0.00 0.59 -8.69; Mo 0.00 0.48 8.70; Mo -4.46 -2.04 -7.92; Mo 4.45 -2.15 7.95; Mo 4.46 -4.66 -7.21; Mo 4.46 4.70 7.25; Mo -2.23 -1.54 -9.39; Mo 2.23 -1.54 -9.39; Mo -4.46 0.58 -8.69; Mo 4.45 0.48 8.70; Mo 2.23 -1.64 9.42; Mo -2.23 -1.64 9.42; Mo -2.23 -4.14 -8.69; Mo 2.23 -4.14 -8.69; Mo 0.00 3.08 9.42; Mo 0.00 3.19 -9.38; Mo 2.23 -4.25 8.70; Mo -2.23 -4.25 8.70; Mo -2.23 1.12 -10.18; Mo 2.23 1.12 -10.18; Mo -2.23 1.02 10.21; Mo 2.23 1.02 10.21; Mo 0.00 -3.61 -10.18; Mo 0.00 -3.71 10.21; Mo 4.45 3.08 9.42; Mo -4.46 3.19 -9.39; Mo 0.00 -1.01 -10.87; Mo 0.00 -1.11 10.92; Mo -4.46 -3.61 -10.18; Mo -2.23 3.72 -10.87; Mo 2.23 3.72 -10.87; Mo -2.23 3.62 10.92; Mo 2.23 3.62 10.92; Mo 0.00 1.59 11.62; Mo 4.46 -3.71 10.21; Mo 0.00 1.68 -11.65; Mo -4.46 -1.01 -10.87; Mo 4.46 -1.11 10.92; Mo -2.23 -3.04 -11.65; Mo 2.23 -3.04 -11.65; Mo 2.23 -3.14 11.62; Mo -2.23 -3.14 11.62; Mo 2.23 -0.47 -12.27; Mo -2.23 -0.47 -12.27; Mo 2.23 -0.59 12.30; Mo -2.23 -0.59 12.30; Mo 4.45 1.59 11.62; Mo 4.46 1.69 -11.65; Mo 0.00 4.14 12.30; Mo 0.00 4.25 -12.27; Mo 0.00 0.03 13.64; Mo 0.00 -2.60 -13.43; Mo 4.45 4.14 12.30; Mo 4.45 4.25 -12.27; Mo 2.23 2.13 -13.43; Mo -2.23 2.13 -13.43; Mo 4.45 0.03 13.64; Mo 4.45 -2.60 -13.43; Mo 2.23 -4.69 13.64; Mo -2.23 -4.69 13.64"}, "run_times": ["relaxations with the learned potential PET-MAD, which propose the guest's sites, 3 runs (128 to 144 atoms): 107 to 163 s each on 16 vCPUs (AMD EPYC).", "r²SCAN relaxation, 16 runs (128 to 145 atoms): 177 to 1,478 s each on 8 vCPUs (AMD EPYC, Intel Xeon).", "r²SCAN single point, with a search for lower electronic states, in the DFT code, 9 runs (128 to 145 atoms): 340 to 1,809 s each on 16 vCPUs (AMD EPYC, AMD EPYC 9755, Intel Xeon 6975P-C).", "PBEsol stresses of the perfect crystal, for its lattice, in the DFT code (1 atoms): 5 s on 16 vCPUs (AMD EPYC).", "PBEsol single point, with a search for lower electronic states, in the DFT code, 5 runs (128 to 145 atoms): 26 to 44 s each on one H100.", "PBEsol single point, with a search for lower electronic states, in the DFT code, 2 runs (128 to 144 atoms): 144 to 545 s each on 16 vCPUs (AMD EPYC).", "RPBE stresses of the perfect crystal, for its lattice, in the DFT code (1 atoms): 4 s on 16 vCPUs (AMD EPYC).", "RPBE single point, with a search for lower electronic states, in the DFT code, 4 runs (128 to 145 atoms): 17 to 42 s each on one H100.", "RPBE single point, with a search for lower electronic states, in the DFT code, 2 runs (128 to 144 atoms): 100 to 686 s each on 16 vCPUs (AMD EPYC).", "r²SCAN single point, with a search for lower electronic states, in the DFT code (144 atoms): 48 s on one H200.", "RPBE single point, with a search for lower electronic states, in the DFT code (144 atoms): 27 s on one H200.", "r²SCAN relaxation (144 atoms): 19 s on one H200.", "r²SCAN relaxation, 6 runs (144 to 145 atoms): 20 to 35 s each on one H100.", "r²SCAN single point, with a search for lower electronic states, in the DFT code, 4 runs (144 to 145 atoms): 96 to 104 s each on one H100."]}